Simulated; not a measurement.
{"reaction": "RuOF4 + HCOOH → RuO(HCOO)F3 + HF", "what": "Protolysis in the gas: the HCOO of HCOOH takes the place of F on Ru, and that leaves with its H.", "abbreviations": {"HCOO": "formate"}, "about": "One reaction of two uncharged molecules in the gas. The first is a precursor for atomic layer or chemical vapour deposition, a fragment of one or the product of its earlier exchanges, and the other a co-reactant, etchant, by-product or radical that it may meet. Such reactions run where doses overlap, and are only analogues of those on a surface. The reaction was listed by rule, so the same pair may react faster in another way, and its molecules may never have been made. Each is taken as a monomer, though some, such as BH3 and many of Al's, dimerise. Formulas show which atoms are joined, and no multiple bonds.", "method": {"program": "PySCF 2.15.1, in Gaussian basis sets with density fitting. Elements beyond Kr have scalar-relativistic core potentials, and lighter ones no relativity.", "search": "The learned potential OrbMol-v2 searched each molecule's shapes, conformers and spins. It sought the path from random guesses with the bonds half made, and by drawing the free molecules together, and followed each saddle down on both sides. Isomers of one complex are taken to interconvert freely.", "structures": "The lowest few forms of each molecule and the lowest path's saddles were relaxed in ωB97X-D3(BJ), in def2-TZVP with def2-SVP on C and H. So were that path's intermediates, and the reactants' complex and the deepest one where the potential binds them by over 34 kJ/mol, in one whole spin. That functional also gave the harmonic vibrations (by finite differences), the dipoles, the Mayer bond orders and the Hirshfeld charges, whose free atoms are spherical, spin-restricted Hartree–Fock ones. A structure that is marked as repeated is ωB97X-V's instead, as are its vibrations.", "energies": "Single points on those structures in def2-TZVPD, with no counterpoise correction. ωB97M-V is the main method, and each molecule has the spin that is lowest in it. Open shells are unrestricted, and so is a singlet saddle, pair's complex or molecule with a partly filled d shell, where ωB97X-D3(BJ) finds that lower. Those states were tested for stability only in that functional, from which the others start. The d⁰ molecules of Cr, Ru and Os were tested too, unless a doubt says otherwise, but are taken as open shells only where all four functionals prefer that by 8 kJ/mol or more, since exact exchange favours it. Other singlet molecules are restricted and untested. r²SCAN has no exact exchange, and usually puts barriers too low. Spin–orbit coupling is left out, but for the levels of free O, OH and halogen atoms, which are from separate first-order PBE0 runs in our DFT code.", "CCSD(T)": "On restricted Hartree–Fock orbitals with a frozen core, in def2-TZVPP, plus MP2's change on going to def2-QZVPP. It isn't extrapolated to a complete basis. Transition metals' outer s and p shells, and the d shells of Ga to Br and In to I, are correlated in these valence bases with no counterpoise correction, which overbinds their saddles and complexes (by up to 26 kJ/mol, or 39%, in a few tests in MP2).", "thermal_terms": "Ideal gases at 1 bar, of rigid rotors with unscaled harmonic vibrations, each in one conformer. The entropy of modes under about 100 cm⁻¹ is damped by Grimme's formula. All the methods share these terms.", "rates": "Transition-state theory from the free reactants over each saddle, with Eckart's tunnelling. That is in series with their meeting, as hard spheres 5 Å across, and with the products' parting, by detailed balance with such a meeting (or for a single product, with its falling apart at kT/h). They're forward rates, in the limit of high pressure, with any complex in a steady state. An error of 10 kJ/mol changes one eightfold at 300 °C. The shared entropies' error can be tenfold too, and isn't in the spread."}, "known_errors": ["Against measurements on small molecules, ωB97M-V missed three of our five marks. Its reaction enthalpies are off by 7 kJ/mol on average (8%) in 27 cases with no transition metal, which passed, and by 20 (24%) in 14 with one, which missed. Its 16 rates of abstraction are off threefold on average, which passed. Its 12 other rates are off twentyfold, and their changes between like cases by 106%, which missed. The worst are its only two of transition metals: Ti(NMe2)4 with NH3 is ten million times too slow, for no known reason, and Fe(CO)4 with H2, which changes spin, 20,000 times too fast. Its 20 activation energies are off by 7 kJ/mol (42%), which missed. In that order CCSD(T), which lacks that Ti case, is off by 6%, 16%, elevenfold, eightfold and 21%. Four more cases have no calculated rate. Nearly all the rates are of silanes and germanes, and none is of Mo, W, Ru, Rh or Ir, nor of an exchange between centres, a silylation, an addition to an oxo or a transfer of O.", "In 47 random cases with a rate, most of them small, a separate search from other random starts gave one over ten times higher in 1 (2%), by 300,000 times, and over ten times lower in 2.", "DFT refines only the potential's lowest saddle for a stage, unless that fails. "], "molecules": {"RuOF4": {"spin": "singlet", "other_spins_over_it_kJ_mol": {"triplet": {"ωB97M-V": 39.7, "PW6B95-D3(BJ)": 29.9, "PBE0-D3(BJ)": 22.1, "r²SCAN-D4": 12.0}}, "reacting_bonds": ["Ru–F 1.83 Å, order 0.83"], "charges_e": ["Ru +1.00"], "dipole_D": 2.36, "symmetry_number": 4}, "HCOOH": {"spin": "singlet", "reacting_bonds": ["H–O 0.97 Å, order 0.95"], "dipole_D": 1.52, "symmetry_number": 1}, "RuO(HCOO)F3": {"spin": "singlet", "other_spins_over_it_kJ_mol": {"triplet": {"ωB97M-V": 36.7, "PW6B95-D3(BJ)": 30.6, "PBE0-D3(BJ)": 23.1, "r²SCAN-D4": 17.3}}, "reacting_bonds": ["Ru–O 2.10 Å, order 0.55; summed over that group's 2 donor atoms, 1.13"], "charges_e": ["Ru +0.95"], "dipole_D": 3.12, "symmetry_number": 1}, "HF": {"spin": "singlet", "reacting_bonds": ["H–F 0.93 Å, order 0.97"], "dipole_D": 1.9, "symmetry_number": 1}}, "reaction_enthalpy_at_298_K_kJ_mol": {"ωB97M-V": -16.5, "PW6B95-D3(BJ)": -20.4, "PBE0-D3(BJ)": -17.0, "r²SCAN-D4": -26.2, "CCSD(T)": -37.5, "range": "21.0 kJ/mol, 89% of their mean size", "signs": "agree"}, "of_which_zero_point_kJ_mol": -5.6, "reaction_entropy_at_298_K_J_mol_K": -30.4, "ωB97M-V_reaction_free_energy_at_1_bar_kJ_mol": {"100 °C": -5.3, "200 °C": -2.6, "300 °C": -0.2, "400 °C": 2.1}, "paths": [{"whole_spin": "singlet", "tries": 192, "path": "The lowest found. A lower one may exist.", "stages": [{"repeated": "So it was repeated in ωB97X-V, which gave any structure and vibrations here.", "saddle_between": "the reactants' complex and the products' complex, by descents in DFT", "imaginary_mode_cm-1": "101i", "enthalpy_over_the_free_reactants_at_298_K_kJ_mol": {"ωB97M-V": -21.9, "PW6B95-D3(BJ)": -22.4, "PBE0-D3(BJ)": -22.9, "r²SCAN-D4": -28.7, "CCSD(T)": -30.3, "range": "8.4 kJ/mol, 33% of their mean size", "signs": "agree"}, "of_which_zero_point_kJ_mol": 1.2, "entropy_at_298_K_J_mol_K": -165.6, "parting": ["Ru–F 2.76 Å, order 0.17", "H–O 1.61 Å, order 0.12"], "forming": ["Ru–O 1.94 Å, order 0.71; summed over that group's 2 donor atoms, 0.77", "H–F 0.96 Å, order 0.87"], "charge_on_the_first_reactants_atoms_e": 0.01, "structure_Å": "Ru 0.00 0.00 0.00; F 0.62 -1.30 1.15; F -1.06 0.48 1.39; F 1.75 0.51 0.06; F 1.43 -0.64 -2.27; O -0.86 -0.80 -1.06; O -0.31 1.84 -0.53; C 0.33 2.41 -1.54; H 0.15 3.51 -1.55; O 1.01 1.86 -2.38; H 1.41 0.31 -2.45"}], "lowest_complexes_found": [{"what": "the reactants' complex", "enthalpy_over_the_free_reactants_at_298_K_kJ_mol": {"ωB97M-V": -57.9, "PW6B95-D3(BJ)": -54.7, "PBE0-D3(BJ)": -56.1, "r²SCAN-D4": -73.1, "range": "18.4 kJ/mol, 30% of their mean size", "signs": "agree"}, "entropy_at_298_K_J_mol_K": -166.8, "parting": ["Ru–F 1.95 Å, order 0.63", "H–O 1.02 Å, order 0.83"], "forming": ["Ru–O 2.13 Å, order 0.47", "H–F 1.52 Å, order 0.16"], "charge_on_the_first_reactants_atoms_e": -0.15}]}], "rates": {"°C": [100, 200, 300, 400], "log10_rate_constant_cm3_per_molecule_and_s": {"ωB97M-V": [-12.0, -12.5, -12.8, -12.9], "PW6B95-D3(BJ)": [-12.0, -12.4, -12.7, -12.9], "PBE0-D3(BJ)": [-11.9, -12.4, -12.7, -12.8], "r²SCAN-D4": [-11.1, -11.7, -12.1, -12.4], "CCSD(T)": [-10.9, -11.6, -12.0, -12.3], "range": [1.1, 0.9, 0.8, 0.6]}, "ωB97M-V_log10_chance_per_collision": [-2.6, -3.1, -3.4, -3.6], "ωB97M-V_limited_at_300_°C_by": "a saddle", "ωB97M-V_tunnelling_factor_at_the_highest_saddle": [1.0, 1.0, 1.0, 1.0]}, "doubts": ["Some of these results are doubtful; see the notes after them."], "notes_on_the_results": {"doubts": ["Its highest saddle lies below the free reactants in electronic energy, where transition-state theory overstates the rate. No barrier was sought on the way into the complex before it."]}, "run_times": ["search over shapes, conformers and spins, with the learned potential OrbMol-v2, 4 runs (2 to 9 atoms): 12 to 38 s each on 4 vCPUs (AMD EPYC, Intel Xeon).", "ωB97X-D3(BJ) relaxations and vibrations, and single points in four functionals, in PySCF (6 atoms): 3,253 s on 16 vCPUs (AMD EPYC).", "ωB97X-D3(BJ) relaxations and vibrations, and single points in four functionals, in PySCF, 2 runs (2 to 5 atoms): 10 to 63 s each on 4 vCPUs (AMD EPYC).", "ωB97X-D3(BJ) relaxations and vibrations, and single points in four functionals, in PySCF (9 atoms): 3,920 s on 8 vCPUs (Intel Xeon).", "search for a reaction's path, with the learned potential OrbMol-v2, 2 runs (11 atoms): 260 to 289 s each on 16 vCPUs (AMD EPYC, Intel Xeon).", "ωB97X-D3(BJ) saddle search and vibrations, and single points in four functionals, in PySCF (11 atoms): 7,524 s on 8 vCPUs (Intel Xeon).", "ωB97X-V saddle search and vibrations, and single points in four functionals, in PySCF (11 atoms): 2,629 s on 32 vCPUs (Intel Xeon).", "ωB97X-D3(BJ) relaxation of a complex, its vibrations, and single points in four functionals, in PySCF (11 atoms): 876 s on 8 vCPUs (AMD EPYC).", "CCSD(T) in a triple-zeta basis, and MP2 in that and a quadruple-zeta one, in PySCF (11 atoms): 1,586 s on 32 vCPUs (AMD EPYC).", "CCSD(T) in a triple-zeta basis, and MP2 in that and a quadruple-zeta one, in PySCF (6 atoms): 455 s on 8 vCPUs (Intel Xeon).", "CCSD(T) in a triple-zeta basis, and MP2 in that and a quadruple-zeta one, in PySCF, 2 runs (2 to 5 atoms): 4 to 26 s each on 4 vCPUs (AMD EPYC).", "CCSD(T) in a triple-zeta basis, and MP2 in that and a quadruple-zeta one, in PySCF (9 atoms): 1,653 s on 16 vCPUs (AMD EPYC)."]}